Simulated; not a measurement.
{"material": "Fm-3m InTe(111) on Pmn2₁ Ag₃AsS₄(010)", "family": "metals on semiconductors and insulators", "design": {"substrate": "Ag3AsS4", "film": "InTe", "fit": 1}, "method": "One abrupt interface between two stoichiometric slabs in vacuum, at 0 K, with the film strained to the substrate. Indices are on the axes of each space group's standard setting. Each crystal was relaxed beforehand in r²SCAN+rVV10 in VASP. The learned potential PET-MAD ranked its faces and endings, and with D3 chose the arrangement, and but for magnetic metals and some other magnets set the film's thinning and inner displacements and each slab's far face, which DFT holds as they are. r²SCAN+rVV10 in our DFT code (PAW, 480 eV, dipole correction) relaxed up to 6 Å on each side of the interface, and the same atoms of each slab alone, for up to three pairs of endings. The values are those of the pair with the highest work of separation less the cost of its two cuts, which is the potential's less what the bare slabs gain in DFT. Band edges are those of the unstrained bulk crystals in HSE06, plus any spin–orbit shift from r²SCAN in VASP, lined up by the atoms' potentials in each slab's middle, and followed to the interface along any field there.", "check_against_measurements": {"summary": "The barriers were compared with published measurements on 249 pairs, whatever face was measured and with a pair's two barriers related by its measured gap, and were 0.45 eV off for electrons and 0.53 for holes (root mean square), with the largest misses on wide gaps. Their differences between two substrates under one metal beat predicting none, though for electrons only narrowly without the gaps of over 5 eV, but those between two metals on one substrate didn't: they were 0.44 eV off against 0.38, though 70% of those measured at 0.2 eV or more had the right sign. The works were compared with those of 62 pairs, mostly from liquid drops on ceramics or glass and then raised by 28% (the median by which the solid metals' calculated surface energies exceed their liquids' measured surface tensions), and were 0.76 J/m² too high on average, most of all on nitrides, SiC and diamond, and their differences were worse than predicting none (1.04 against 0.54 J/m²). The dipole is unchecked. Where two metals' barriers were calculated to differ by 0.65 eV or more, the measured difference was typically a third of that, so a ranking of metals is the calculation's, and may not hold in real contacts. The 25 electron barriers that were calculated at 0.6 eV or less, with 1.5 eV or more for holes, were 0.5 eV too low on average. About a fifth of the library was added after this comparison: most of its magnets, ordered alloys and semimetals, every crystal of over 24 atoms, and those with Pr, Nd or a noble gas. Eleven electron barriers with those metals, seven of them Cr's, were then 0.77 eV off, or 0.43 without Cr on BN, which was 2.2 eV too low. Three more were stopped unfinished.", "properties": {"electron barrier": {"bar": "missed, with an error in a change of substrate of 0.63 eV, against a bar of 0.40 and 1.31 for predicting no change", "least_change_taken_as_resolved": "0.65 eV"}, "hole barrier": {"bar": "missed, with an error in a change of substrate of 0.80 eV, against a bar of 0.40 and 1.71 for predicting no change", "least_change_taken_as_resolved": "0.8 eV"}}, "failed": {"a barrier's change between two metals on one substrate": "an error of 0.44 eV, against a bar of 0.40 and 0.38 for predicting no change", "work of separation": "an error in a change of 1.04 J/m², against a bar of 0.45 and 0.54 for predicting no change"}}, "known_limit": "Against measurements of liquid metals on crystals with a gap, this method's works of separation did worse than predicting no change. They are those of ideal, clean faces, and can be many times the measured ones, above all on diamond, SiC and nitrides.", "warnings": ["Nothing tests how far the two crystals would react in time, or whether this interface could be grown. Other faces, endings or oxygen contents can give very different values."], "caution": "Some of these results are doubtful; see the notes after them.", "substrate": {"formula": "Ag3AsS4", "space_group": "Pmn2_1", "lattice_lengths_A": [7.725, 6.966, 6.558], "face": "(010)", "cells_in_the_ending": 1, "outer_planes_before_relaxing": "S₂, Ag₂ at 0.3 Å, AgAsS at 1.2 Å, S at 1.7 Å", "on_the_relaxed_bare_face": "each element's outermost atom lies at a depth of 0.0 Å for S, 0.9 Å for Ag and 1.1 Å for As", "hse06_gap_eV": 1.59, "r2scan_rvv10_gap_without_spin_orbit_coupling_eV": 0.87, "spin_orbit_coupling_included": true, "bare_ionisation_energy_eV": 6.25, "bare_electron_affinity_eV": 4.66}, "film": {"formula": "InTe", "space_group": "Fm-3m", "lattice_lengths_A": [6.197, 6.197, 6.197], "face": "(111)", "cells_in_the_ending": 1, "outer_planes_before_relaxing": "In, Te at 1.8 Å", "on_the_relaxed_bare_face": "each element's outermost atom lies at a depth of 0.0 Å for In and 1.8 Å for Te", "note": "The lattice lengths are the unstrained crystal's, and the bare levels the strained film's.", "bare_work_function_eV": 4.17}, "fit": "6 cells of InTe(111) on 2 of Ag₃AsS₄(010), with [1-21] along [100], in 101.3 Å² and 176 atoms; the film is strained by +1.8% and −0.2% in the plane and −0.8% along its normal", "values": {"electron_barrier_eV": 0.6, "hole_barrier_eV": 0.99, "work_of_separation_J_per_m2": 0.74, "shortest_distance_across_A": 2.42, "interface_dipole_eV": -1.09}, "standard_errors": {}, "definitions": {"electron_barrier_eV": "The substrate's conduction edge less the Fermi level.", "hole_barrier_eV": "The Fermi level less the substrate's valence edge.", "work_of_separation_J_per_m2": "The energy to part the interface into two relaxed slabs, with the film still strained.", "shortest_distance_across_A": "The shortest distance between an atom of the substrate and one of the film.", "interface_dipole_eV": "How far joining raises the film's levels against the substrate's, from where a common vacuum level puts them."}, "search": ["the learned potential PET-MAD, with D3's dispersion, relaxed 32 placings of 2 pairs of endings, and has a work of separation of 0.72 J/m² for this one", "Ag₃AsS₄ ends, before relaxing and in one cell of its face, in S₂, Ag₂ at 0.3 Å, AgAsS at 1.2 Å, S at 1.7 Å", "InTe ends, before relaxing and in one cell of its face, in In, Te at 1.8 Å"], "other_endings": ["in the same DFT with InTe ending in Te, In at 1.8 Å, which ranks 0.46 J/m² behind: electron barrier 0.58 eV, hole barrier 1.01 eV, dipole −0.22 eV and work of separation 0.29 J/m², with a bare work function of 5.02 eV for InTe and Te–Ag nearest across (its joined cell's furthest atom, of Te, moved 0.51 Å)"], "bonding": "shortest distance across 2.42 Å (In–S, the film's atom first); contacts within 1.17 times their covalent radii and 0.7 Å of both atoms' shortest: In–S 4.9 per nm² at 2.42–2.85 Å, In–Ag 5.9 per nm² at 2.76–3.30 Å", "structure": {"cell_A": [[0.0, 7.725, 0.0], [-13.116, 0.0, 0.0], [0.0, 0.0, 53.76]], "symbols": "S S Ag Ag As S Ag S S Ag S As Ag Ag S S S S Ag Ag As S Ag S S Ag S As Ag Ag S S S S Ag Ag As S Ag S S Ag S As Ag Ag S S S S Ag Ag As S Ag S S Ag S As Ag Ag S S S S Ag Ag As S Ag S S Ag S As Ag Ag S S S S Ag Ag As S Ag S S Ag S As Ag Ag S S S S Ag Ag As S Ag S S Ag S As Ag Ag S S S S Ag Ag As S Ag S S Ag S As Ag Ag S S Te In Te In Te In Te In Te In Te In Te In Te In Te In Te In Te In Te In Te In Te In Te In Te In Te In Te In Te In Te In Te In Te In Te In Te In", "substrate_atoms": 128, "positions_from_the_learned_potential_A": [[-0.45, 2.11, 6.72], [-0.45, 5.63, 6.73], [-2.66, 1.76, 7.69], [-2.66, 5.95, 7.69], [-6.34, 3.87, 7.85], [-4.15, 3.86, 7.79], [-0.17, 0.01, 8.14], [-4.08, 0.0, 8.66], [-0.66, 3.86, 9.89], [-3.27, 3.86, 10.2], [-0.9, 7.72, 10.59], [-3.09, 7.72, 10.62], [-6.22, 2.12, 11.39], [-6.22, 5.61, 11.39], [-3.77, 1.78, 11.69], [-3.77, 5.94, 11.69], [-0.49, 2.08, 13.82], [-0.49, 5.64, 13.82], [-2.94, 1.75, 14.13], [-2.94, 5.98, 14.13], [-6.37, 3.86, 14.92], [-4.19, 3.86, 14.93], [-0.02, 0.0, 15.18], [-4.0, 0.0, 15.57], [-0.73, 3.86, 16.92], [-3.3, 3.86, 17.3], [-0.91, 0.0, 17.55], [-3.09, 0.0, 17.56], [-6.22, 2.12, 18.35], [-6.22, 5.61, 18.35], [-3.77, 1.78, 18.66], [-3.77, 5.94, 18.66], [-0.49, 2.08, 20.79], [-0.49, 5.64, 20.79], [-2.94, 1.75, 21.09], [-2.94, 5.98, 21.09], [-6.37, 3.86, 21.89], [-4.19, 3.86, 21.9], [-0.02, 0.0, 22.15], [-4.0, 0.0, 22.53], [-0.73, 3.86, 23.88], [-3.3, 3.86, 24.26], [-0.91, 0.0, 24.52], [-3.09, 0.0, 24.52], [-6.22, 2.12, 25.32], [-6.22, 5.61, 25.32], [-3.77, 1.78, 25.63], [-3.77, 5.94, 25.63], [-0.49, 2.08, 27.75], [-0.49, 5.64, 27.75], [-2.96, 2.31, 27.98], [-2.96, 5.97, 28.03], [-6.45, 3.86, 28.87], [-4.27, 4.07, 29.18], [-12.83, 0.02, 29.06], [-3.75, 0.27, 29.25], [-0.87, 3.94, 30.87], [-3.47, 3.46, 31.48], [-0.8, 0.05, 31.37], [-3.06, 7.31, 31.22], [-6.02, 1.72, 31.58], [-6.51, 4.95, 32.59], [-3.78, 1.24, 32.64], [-4.11, 5.16, 33.27], [-7.01, 2.11, 6.72], [-7.01, 5.63, 6.73], [-9.21, 1.76, 7.69], [-9.22, 5.95, 7.69], [-12.9, 3.87, 7.85], [-10.71, 3.86, 7.79], [-6.73, 0.01, 8.14], [-10.64, 0.0, 8.66], [-7.22, 3.86, 9.89], [-9.83, 3.86, 10.2], [-7.46, 7.72, 10.59], [-9.65, 7.72, 10.62], [-12.78, 2.12, 11.39], [-12.78, 5.61, 11.39], [-10.33, 1.78, 11.69], [-10.33, 5.94, 11.69], [-7.05, 2.08, 13.82], [-7.05, 5.64, 13.82], [-9.5, 1.75, 14.13], [-9.5, 5.98, 14.13], [-12.93, 3.86, 14.92], [-10.74, 3.86, 14.93], [-6.58, 0.0, 15.18], [-10.56, 0.0, 15.57], [-7.28, 3.86, 16.92], [-9.86, 3.86, 17.3], [-7.47, 0.0, 17.55], [-9.65, 0.0, 17.56], [-12.78, 2.12, 18.35], [-12.78, 5.61, 18.35], [-10.33, 1.78, 18.66], [-10.33, 5.94, 18.66], [-7.05, 2.08, 20.79], [-7.05, 5.64, 20.79], [-9.5, 1.75, 21.09], [-9.5, 5.98, 21.09], [-12.93, 3.86, 21.89], [-10.74, 3.86, 21.9], [-6.58, 0.0, 22.15], [-10.56, 0.0, 22.53], [-7.28, 3.86, 23.88], [-9.86, 3.86, 24.26], [-7.47, 0.0, 24.52], [-9.65, 0.0, 24.52], [-12.78, 2.12, 25.32], [-12.78, 5.61, 25.32], [-10.33, 1.78, 25.63], [-10.33, 5.94, 25.63], [-7.05, 2.08, 27.75], [-7.05, 5.64, 27.75], [-9.55, 1.71, 28.06], [-9.53, 5.68, 28.02], [-12.99, 3.87, 28.88], [-10.79, 3.76, 29.12], [-6.27, 0.01, 29.08], [-10.34, 7.54, 29.49], [-7.54, 3.54, 30.8], [-10.25, 4.1, 31.53], [-7.31, 7.2, 31.38], [-9.41, 0.34, 31.43], [-12.7, 2.11, 32.09], [-12.81, 5.71, 32.34], [-10.71, 2.57, 33.52], [-10.38, 6.47, 32.86], [-6.21, 5.3, 47.04], [-4.02, 3.99, 45.67], [-4.02, 6.67, 43.59], [-6.21, 5.36, 41.93], [-4.02, 4.07, 40.16], [-4.03, 6.58, 38.42], [-6.23, 5.28, 36.8], [-4.06, 4.02, 35.4], [-10.58, 5.3, 47.04], [-8.39, 3.99, 45.67], [-8.39, 6.67, 43.59], [-10.58, 5.36, 41.93], [-8.39, 4.07, 40.16], [-8.43, 6.68, 38.39], [-10.54, 5.37, 36.53], [-8.48, 4.09, 34.48], [-8.39, 1.44, 47.04], [-6.21, 0.13, 45.67], [-6.21, 2.81, 43.59], [-8.39, 1.5, 41.93], [-6.21, 0.21, 40.16], [-6.18, 2.72, 38.39], [-8.33, 1.48, 36.5], [-5.99, 7.54, 34.22], [-1.84, 5.3, 47.04], [-12.76, 3.99, 45.67], [-12.77, 6.67, 43.59], [-1.83, 5.36, 41.93], [-12.76, 4.07, 40.16], [-12.72, 6.66, 38.37], [-1.86, 5.24, 36.79], [-12.66, 4.11, 34.64], [-12.76, 1.44, 47.04], [-10.58, 0.13, 45.67], [-10.58, 2.81, 43.59], [-12.76, 1.5, 41.93], [-10.58, 0.21, 40.16], [-10.55, 2.75, 38.27], [-12.83, 1.53, 36.49], [-10.55, 0.33, 34.95], [-4.02, 1.44, 47.04], [-1.83, 0.13, 45.67], [-1.84, 2.81, 43.59], [-4.02, 1.5, 41.93], [-1.83, 0.21, 40.16], [-1.85, 2.7, 38.4], [-3.99, 1.44, 36.6], [-1.74, 7.49, 34.33]], "relaxed_positions_A": [[-0.45, 2.11, 6.72], [-0.45, 5.63, 6.73], [-2.66, 1.76, 7.69], [-2.66, 5.95, 7.69], [-6.34, 3.87, 7.85], [-4.15, 3.86, 7.79], [-0.17, 0.01, 8.14], [-4.08, 0.0, 8.66], [-0.66, 3.86, 9.89], [-3.27, 3.86, 10.2], [-0.9, 7.72, 10.59], [-3.09, 7.72, 10.62], [-6.22, 2.12, 11.39], [-6.22, 5.61, 11.39], [-3.77, 1.78, 11.69], [-3.77, 5.94, 11.69], [-0.49, 2.08, 13.82], [-0.49, 5.64, 13.82], [-2.94, 1.75, 14.13], [-2.94, 5.98, 14.13], [-6.37, 3.86, 14.92], [-4.19, 3.86, 14.93], [-0.02, 0.0, 15.18], [-4.0, 0.0, 15.57], [-0.73, 3.86, 16.92], [-3.3, 3.86, 17.3], [-0.91, 0.0, 17.55], [-3.09, 0.0, 17.56], [-6.22, 2.12, 18.35], [-6.22, 5.61, 18.35], [-3.77, 1.78, 18.66], [-3.77, 5.94, 18.66], [-0.49, 2.08, 20.79], [-0.49, 5.64, 20.79], [-2.94, 1.75, 21.09], [-2.94, 5.98, 21.09], [-6.37, 3.86, 21.89], [-4.19, 3.86, 21.9], [-0.02, 0.0, 22.15], [-4.0, 0.0, 22.53], [-0.73, 3.86, 23.88], [-3.3, 3.86, 24.26], [-0.91, 0.0, 24.52], [-3.09, 0.0, 24.52], [-6.22, 2.12, 25.32], [-6.22, 5.61, 25.32], [-3.77, 1.78, 25.63], [-3.77, 5.94, 25.63], [-0.49, 2.08, 27.75], [-0.49, 5.64, 27.75], [-2.95, 2.39, 27.97], [-2.97, 5.97, 28.03], [-6.45, 3.86, 28.89], [-4.27, 4.09, 29.21], [-12.86, 0.01, 29.04], [-3.76, 0.31, 29.22], [-0.86, 3.97, 30.87], [-3.44, 3.43, 31.5], [-0.81, 0.04, 31.34], [-3.06, 7.29, 31.18], [-6.0, 1.71, 31.6], [-6.59, 5.04, 32.63], [-3.76, 1.21, 32.66], [-4.14, 5.17, 33.27], [-7.01, 2.11, 6.72], [-7.01, 5.63, 6.73], [-9.21, 1.76, 7.69], [-9.22, 5.95, 7.69], [-12.9, 3.87, 7.85], [-10.71, 3.86, 7.79], [-6.73, 0.01, 8.14], [-10.64, 0.0, 8.66], [-7.22, 3.86, 9.89], [-9.83, 3.86, 10.2], [-7.46, 7.72, 10.59], [-9.65, 7.72, 10.62], [-12.78, 2.12, 11.39], [-12.78, 5.61, 11.39], [-10.33, 1.78, 11.69], [-10.33, 5.94, 11.69], [-7.05, 2.08, 13.82], [-7.05, 5.64, 13.82], [-9.5, 1.75, 14.13], [-9.5, 5.98, 14.13], [-12.93, 3.86, 14.92], [-10.74, 3.86, 14.93], [-6.58, 0.0, 15.18], [-10.56, 0.0, 15.57], [-7.28, 3.86, 16.92], [-9.86, 3.86, 17.3], [-7.47, 0.0, 17.55], [-9.65, 0.0, 17.56], [-12.78, 2.12, 18.35], [-12.78, 5.61, 18.35], [-10.33, 1.78, 18.66], [-10.33, 5.94, 18.66], [-7.05, 2.08, 20.79], [-7.05, 5.64, 20.79], [-9.5, 1.75, 21.09], [-9.5, 5.98, 21.09], [-12.93, 3.86, 21.89], [-10.74, 3.86, 21.9], [-6.58, 0.0, 22.15], [-10.56, 0.0, 22.53], [-7.28, 3.86, 23.88], [-9.86, 3.86, 24.26], [-7.47, 0.0, 24.52], [-9.65, 0.0, 24.52], [-12.78, 2.12, 25.32], [-12.78, 5.61, 25.32], [-10.33, 1.78, 25.63], [-10.33, 5.94, 25.63], [-7.05, 2.08, 27.75], [-7.05, 5.64, 27.75], [-9.55, 1.74, 28.05], [-9.53, 5.58, 28.01], [-12.99, 3.87, 28.9], [-10.8, 3.74, 29.19], [-6.29, 0.0, 29.09], [-10.34, 7.52, 29.42], [-7.52, 3.56, 30.8], [-10.27, 4.25, 31.58], [-7.35, 7.24, 31.38], [-9.45, 0.39, 31.37], [-12.68, 2.09, 32.0], [-12.92, 5.76, 32.5], [-10.73, 2.54, 33.5], [-10.42, 6.52, 32.8], [-6.22, 5.31, 47.04], [-4.03, 4.0, 45.68], [-4.03, 6.68, 43.59], [-6.22, 5.37, 41.94], [-4.03, 4.08, 40.17], [-4.04, 6.56, 38.42], [-6.23, 5.28, 36.77], [-4.08, 3.99, 35.38], [-10.59, 5.31, 47.04], [-8.4, 4.0, 45.68], [-8.4, 6.68, 43.59], [-10.59, 5.37, 41.94], [-8.4, 4.08, 40.17], [-8.43, 6.68, 38.38], [-10.55, 5.35, 36.51], [-8.5, 4.03, 34.48], [-8.4, 1.45, 47.04], [-6.21, 0.14, 45.68], [-6.22, 2.82, 43.59], [-8.4, 1.51, 41.94], [-6.22, 0.22, 40.17], [-6.21, 2.72, 38.38], [-8.37, 1.49, 36.5], [-5.92, 7.53, 34.26], [-1.84, 5.31, 47.04], [-12.77, 4.0, 45.68], [-12.78, 6.68, 43.59], [-1.84, 5.37, 41.94], [-12.77, 4.08, 40.17], [-12.74, 6.65, 38.38], [-1.89, 5.25, 36.76], [-12.65, 4.05, 34.66], [-12.77, 1.45, 47.04], [-10.59, 0.14, 45.68], [-10.59, 2.82, 43.59], [-12.77, 1.51, 41.94], [-10.59, 0.22, 40.17], [-10.55, 2.75, 38.27], [-12.83, 1.53, 36.5], [-10.58, 0.33, 34.95], [-4.03, 1.45, 47.04], [-1.84, 0.14, 45.68], [-1.85, 2.82, 43.59], [-4.03, 1.51, 41.94], [-1.84, 0.22, 40.17], [-1.86, 2.71, 38.39], [-4.01, 1.4, 36.59], [-1.73, 7.48, 34.38]], "largest_force_eV_per_A": 0.038}, "notes_on_the_results": {"warnings": ["The joined cell has rearranged, moving an atom of S in Ag₃AsS₄ by 1.3 Å, and another search could end elsewhere."]}, "run_times": ["structure search with the learned potential PET-MAD and D3 (176 atoms): 303 s on 16 vCPUs (AMD EPYC).", "r²SCAN+rVV10 potentials and edges of a bulk crystal in our DFT code (16 atoms): 13 s on 16 vCPUs (AMD EPYC).", "HSE06 band edges of a bulk crystal in our DFT code (16 atoms): 12 s on 16 vCPUs (Intel Xeon).", "r²SCAN+rVV10 relaxation of a slab in our DFT code, 5 runs (48 to 176 atoms): 49 to 575 s each on 16 vCPUs (AMD EPYC).", "r²SCAN+rVV10 single point of a slab in our DFT code, 2 runs (176 atoms): 337 to 377 s each on 60 vCPUs (Intel Xeon).", "r²SCAN+rVV10 single point of a slab in our DFT code, 3 runs (48 to 128 atoms): 62 to 328 s each on 16 vCPUs (AMD EPYC, Intel Xeon)."]}